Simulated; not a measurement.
{"property": "local vibrational modes of a defect", "host": "wurtzite AlN", "formula": "AlN", "defect": "O on a site of N paired with O on a site of N", "symbol": "O_N–O_N", "charge": "0", "space_group_of_the_host": "P6_3mc", "series": ["Local modes of O on a site of N paired with another defect, in wurtzite AlN", "Local modes of O_N–O_N in wurtzite AlN, by charge", "Local modes of O_N–O_N(0) across hosts"], "method": "Every value is calculated by DFT, and not measured, in the plane-wave PAW program VASP 6.6.1, and is in the meta-GGA r²SCAN unless it's under another method's name. The cell has 72 sites, on the lattice of r²SCAN in our DFT code, with one mean-value k-point, a cutoff of 500 eV and the PAW files Al, N_GW_new and O_GW_new. Each run began with a rough one in PBEsol. The form and spin that it starts from were the lowest at this charge in HSE06, in a search of many sites, shapes and spins in our DFT code, on an earlier build, in which this charge is stable for some Fermi levels. That leaves out states whose carrier spreads into the host's bands. Such a search misses a lower form in about 4% of cases. r²SCAN relaxed that start, and moved each light atom (O#1 and O#2) by ±0.02 Å along three axes. The other force constants began as the perfect supercell's in r²SCAN, with guessed springs for new bonds. Those that a local mode needs were then calculated, by further moves along it, until at least 95% of it lay along calculated moves. That analysis is by our own code. To compare methods, the screened hybrid HSE06 and the GGAs PBEsol and RPBE were each set to relax the defect in that cell, and to move one light atom there along its stiffest axis. All keep that one lattice. Each method's own would change its values. There is no dispersion term, spin–orbit coupling, temperature or zero-point expansion of the lattice.", "lab_check": "For modes of heavier atoms, r²SCAN passed a check against 45 measured lines in semiconductors, with none in an oxide. It found no mode for one. Its harmonic values of the rest were 2.0% off on average and 9% at worst, and its changes between defects in one host were 8% off, with the right sign in 269 of the 270 that were over 3%. HSE06 was about 2% off, and PBEsol and RPBE 3 to 4% too low. Over both H and heavier atoms, 45 isotope shifts were 4.6% off. Most of the measured lines were read in abstracts, reviews and tables, and no mode in a gap of the host's bands was among them.", "known_error": "In 95 defects in oxides, nitrides and other crystals with wide gaps, a cell of about twice this size changed local modes by 0.5% on average and 2.6% at most, but for one that relaxed otherwise. A 2×2×2 k-mesh changed those of about 120 defects by 0.2% on average and 3% at most. Harder PAW files at 950 eV changed 115 defects' modes by 0.5% on average and 7% at most. Moving every atom changed three defects' by at most 0.2%. A mode near a band's edge can count as local in one cell and not in another, and one can be missed if it's weakly localised, above all in a gap, or if it lies mostly on a displaced neighbour. Under 1,000 cm⁻¹ HSE06's values, which come from its forces, are now and then rough. ", "definitions": "A local mode here lies outside the perfect crystal's phonon bands (over 1% above their top, or in a gap and 2.5% clear of them), and has at least 30% of its kinetic energy on the light atoms and their neighbours. The defect's other atoms may have modes of their own, which are given apart, and only where they were calculated and lie over 2% above the bands. The point group is that of the atoms within about 3 Å of the defect, to 0.05 Å. Modes that it makes degenerate are given as one, at their mean, since the cell's shape and its k-points can split them, and can lower the point group too. Wavenumbers are harmonic unless they're called anharmonic, and are for each element's commonest isotope. Whether a mode shows in infrared absorption or Raman scattering isn't calculated. A light atom's force constants and own wavenumbers are with every other atom held, along its three principal axes, and aren't lines of a spectrum. Its quartiles are those of the wavenumbers among which its kinetic energy along that axis is shared once all atoms move. Inside the host's bands these are rough, since they rest mostly on the perfect crystal's force constants, and are no sharp lines. A small v is a vacancy.", "structure_in_r²SCAN": {"shape": "One O lies 0.95 Å from a 4-fold site of N, with 3 Al at 1.80 to 1.83 Å. One O lies on a 4-fold site of N, with 3 Al at 1.83 to 1.87 Å. Those two atoms are 2.62 Å apart. Of the host's other atoms, these have drawn together: Al–Al from 3.11 to 2.58 Å.", "point_group": "C1", "atoms_Å": {"O#1": "0.000 0.000 0.000", "O#2": "2.579 -0.327 0.353", "Al#3": "-0.649 -0.376 -1.635", "Al#4": "0.266 -1.417 1.081", "Al#5": "-0.660 1.408 0.961", "Al#6": "3.953 -1.340 1.012", "Al#7": "2.380 1.409 1.002", "Al#8": "2.349 -0.429 -1.497"}, "largest_force_left_eV/Å": 0.01}, "electrons_in_r²SCAN": {"net_spin_μB": 0, "least_gap_within_one_spin_at_the_k_point_eV": 2.7, "energies_of_other_net_spins_above_it_unrelaxed_eV": {"2 μB": 1.96}}, "top_of_the_host's_phonon_bands_in_r²SCAN": "898 cm⁻¹, from the force constants of a perfect cell of 160 sites. Those lack the long-range field of the longest longitudinal optical waves, which may lie higher, or in a gap. Without that field a gap among the optical bands can also close, and a mode in it then isn't listed.", "local_modes": "In r²SCAN none was found about O#1 and O#2, whose motion is shared among the host's own modes, or only weakly localised.", "light_atoms_in_r²SCAN": [{"atom": "O#1", "neighbours_Å": {"Al#3": 1.799, "Al#4": 1.802, "Al#5": 1.828}, "principal_axes": [{"axis": "-0.19 0.42 -0.89", "force_constant_eV/Å²": 23.2, "own_wavenumber_cm⁻¹": 628, "quartiles_cm⁻¹": [430, 660, 730]}, {"axis": "0.06 -0.90 -0.43", "force_constant_eV/Å²": 21.7, "own_wavenumber_cm⁻¹": 608, "quartiles_cm⁻¹": [420, 630, 720]}, {"axis": "0.98 0.14 -0.15", "force_constant_eV/Å²": 7.41, "own_wavenumber_cm⁻¹": 355, "quartiles_cm⁻¹": [180, 270, 410]}]}, {"atom": "O#2", "neighbours_Å": {"Al#6": 1.83, "Al#7": 1.864, "Al#8": 1.867}, "principal_axes": [{"axis": "-0.66 0.65 -0.39", "force_constant_eV/Å²": 21.7, "own_wavenumber_cm⁻¹": 607, "quartiles_cm⁻¹": [570, 650, 660]}, {"axis": "-0.05 -0.55 -0.84", "force_constant_eV/Å²": 17.4, "own_wavenumber_cm⁻¹": 544, "quartiles_cm⁻¹": [510, 570, 590]}, {"axis": "0.75 0.53 -0.39", "force_constant_eV/Å²": 7.85, "own_wavenumber_cm⁻¹": 365, "quartiles_cm⁻¹": [260, 320, 430]}]}], "own_wavenumber_of_O#1_along_its_stiffest_axis": {"by_method_cm⁻¹": {"r²SCAN": 628, "HSE06": 619, "PBEsol": 609, "RPBE": 614}, "methods'_range_as_%_of_their_mean": 3.1}, "bonds_by_method_Å": {"mean from O#1 to Al#3, Al#4 and Al#5": {"r²SCAN": 1.81, "HSE06": 1.811, "PBEsol": 1.819, "RPBE": 1.819}, "mean from O#2 to Al#6, Al#7 and Al#8": {"r²SCAN": 1.854, "HSE06": 1.853, "PBEsol": 1.863, "RPBE": 1.866}}, "host_crystal": {"primitive_cell_Å": ["3.1071 0.0000 0.0000", "-1.5536 2.6908 0.0000", "0.0000 0.0000 4.9789"], "supercell_matrices": {"72 sites": [[-3, -1, -1], [3, 1, -1], [0, -3, 1]]}}, "run_times": ["r²SCAN relaxation, force constants and local modes, in VASP, in the small cell (72 atoms): 2,072 s on 16 vCPUs (AMD EPYC).", "HSE06 relaxation and displacements, in VASP, in the small cell (72 atoms): 655 s on 16 vCPUs (Intel Xeon).", "PBEsol relaxation and displacements, in VASP, in the small cell (72 atoms): 232 s on 16 vCPUs (AMD EPYC).", "RPBE relaxation and displacements, in VASP, in the small cell (72 atoms): 289 s on 16 vCPUs (AMD EPYC).", "r²SCAN single point at another spin, in VASP, in the small cell (72 atoms): 107 s on 16 vCPUs (AMD EPYC)."]}